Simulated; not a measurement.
{"series": "Thermal ALD from IrCl(CO)3 and SiH4", "what_changes": "the film or its face", "about": "These values are gathered from the members' own records, and the series may have further members that aren't given here. A pair of members is compared in the methods that have both. The methods disagree on it if two put it in opposite orders, each by more than any stated margin, and it's otherwise too close to tell if one is within that margin. Signs are counted likewise. A percentage is null where the mean size is within the margin. Agreement between methods doesn't show that they're right.", "quantities": [{"quantity": "the lowest temperature at which the film grows, limited or not, in K", "methods_and_checks": ["Our own mean-field simulations of thermal ALD on one face of the film, every 25 °C from 50 to 650 °C, with rate constants from plane-wave DFT: rev-vdW-DF2's structures and vibrations, and each functional's single points. Doses are 10 Pa of the precursor for 2 s and 100 Pa of each co-reactant for 10 s. optB88-vdW is close kin to rev-vdW-DF2, and RPBE has no dispersion, which can give a molecule a false barrier to landing. The model has only the film's own surface and buries free carbon only where a quantity says so, so it can miss the decomposition that ends a real window. It assumes that by-products never return, so that an uphill cycle can run, that a dose of Si or B limits itself, and that just one layer of a compound film can react in a cycle, and mixes freely. It also assumes that H and a co-reactant's own species don't crowd the precursor's, though in DFT's layers they do. Many windows rest on that, so a note gives rev-vdW-DF2's value with shared crowding where it differs. Each cycle has its own list of steps, whose choice can change a carbon-bearing precursor's growth hundreds of times, and decide whether there is any. A full layer can jam, since a step's products need their whole size in it, which can give a false lack of growth. Growth can be very sensitive to those sizes: making one residue 7% smaller cut one cycle's a hundredfold, and giving fragments that differ only in H their own sizes, in place of one, moved some onsets by over 200 K, in several functionals alike. Growth counts as the film's where it's near its composition, the precursor doesn't go on depositing with its residues, and no one foreign solid stays favoured, with over one atom a nm² of its foreign elements on the face, through all the doses (in unlimited growth, the precursor's) of the last cycle, or of most of the last ones where they swing. One usually is after some dose, so a real film may be impure. Growth doesn't count as self-limited where a longer dose of the precursor, or of a co-reactant with Al or Zn, was found to raise the deposit steeply, to several layers. All four functionals put every checked deposition from a halide, a carbonyl or RuO4 too far uphill, by about half of its enthalpy's mean size, so a lack of growth, or etching, may be false even where they agree. This model missed our pass mark against published processes (70% of each outcome right, and temperatures within 50 K, better than guessing their median and 75% in order). So did an earlier version, whose cases guided its changes. It ran at its own doses, on flat faces, and is fitted to no case, but wasn't built blind to any. Growth counted, self-limited or not, at any temperature that the paper tried, unless one foreign solid stayed favoured. The figures are rev-vdW-DF2's. Its new cases are too few for a pass. Of 6 processes that grew the metal, it grew it in 3, but all of those are just old cases with one more dose. In 6 that grew an oxide or a nitride, it grew no metal, but nothing else either. For 7 precursors, its temperatures of decomposition were a mean 219 K from the published ones (42% of the absolute temperature; +162 K with its sign), or 120 K (23%; +40 K) if their carbon can become graphite, against 85 K for guessing their median. Many of the published ones are only upper bounds, and one is disputed. On the old cases, which are no test of the changes, it grew the metal in 19 of the 24 that did (RPBE in 4, and rev-vdW-DF2 in 2 if every adsorbate crowds every other), and wrongly in 3 of the 11 that didn't. It was off by 78 K (16%; +58 K) in 18 lowest reported temperatures of growth, against 47 K for guessing, and by 267 K (50%; +255 K) in 8 of decomposition, or 126 K (24%; +37 K) with graphite, against 86 K. Temperatures outside 50 to 650 °C count as those ends, and without graphite 9 of the 15 precursors didn't decompose below 650 °C. Most of the processes that grew the metal burn the ligands of Ru, Rh or Ir, and none confirms the model's growth from a chloride, or of a silicide or an aluminide. The model also missed our pass mark on published processes for Co, Cu, Ni, Pt, W and four nitrides, with no silicide or aluminide among them. They were listed beforehand, but the model was then changed after runs on closely related cycles, and a few weren't calculated. In rev-vdW-DF2 it grew the metal in 13 of 15 that did (7 if every adsorbate crowds every other, and 4 in RPBE), though two of those were only a Cu precursor's own decomposition. The count stayed at 13 until more of nitrogen's steps were added, which made it 14, but that came after these results had been seen, so the gain is no test. It grew the metal in just 2 of 12 more that had been set aside as poorer tests. It grew a conducting nitride in 2 of 10 that did, and only from 450 °C. Of 28 that gave an oxide, another nitride or nothing, it wrongly grew the conductor in 11 (4 with that crowding), and nothing in 14. With O₂ or O₃ as the only co-reactant, all 12 processes of Co, Cu, Ni and W really gave oxides, but it gave the metal in 7. It was off by a mean 122 K (23% of the absolute temperature; +89 K with its sign) in 11 lowest reported temperatures of growth, most of all on the nitrides, against 79 K for guessing their median. In 11 temperatures of decomposition, many only bounds and none on Cu or Ni, it was off by 264 K (51%; +264 K), or 135 K (26%; +84 K) with graphite, against 66 K. Those figures count as 650 °C the 2 that didn't grow below that, and the 7 that didn't decompose (1 with graphite)."], "members": [{"member": "Ir(111)", "note": "With shared crowding, none. The cycles already deposit from 373 K in rev-vdW-DF2 (solid Ir3Si4), 373 K in r²SCAN+rVV10 (solid Ir3Si5), 348 K in optB88-vdW (solid Ir3Si5) and 473 K in RPBE (solid Ir3Si5), and only the favouring of that solid keeps this from counting. How much of it would form wasn't calculated. The precursor's carbon has no sink in the model's main runs, so any that stays shuts the face, and limits the growth by assumption. A lack of deposition by the precursor alone, or a window's upper end, is therefore no sign that it's stable. In the other limit, if its carbon can also become graphite with no barrier, which may be too easy, the precursor alone first goes on depositing at 200 °C in rev-vdW-DF2. Only bare C atoms and chains become graphite, so any other fragments can jam the face, and delay that by over 100 K. IrCl3 (which is assumed to be as volatile as IrI3) leaves as fast as its vapour pressure in the model allows at 525 to 600 °C in rev-vdW-DF2; 575 to 650 °C in r²SCAN+rVV10; 550 to 650 °C in optB88-vdW. That rate is an upper bound, and the pressure can be several powers of ten off, so any etching, onset or end of growth there is unsure. At 175 to 225 °C in rev-vdW-DF2; 200 to 275 °C in r²SCAN+rVV10; 150 to 225 °C in optB88-vdW growth counts as unlimited only because it's over 30 atoms a nm². It may be saturated, since one layer of Si or B can reduce about 70. Growth counts as self-limited at 225 to 250 °C in RPBE, though it's unlimited at a lower temperature. Only thresholds tell the two apart, so it may still rise in step with the dose.", "rev-vdW-DF2": 448.0, "r²SCAN+rVV10": 498.0, "optB88-vdW": 448.0, "RPBE": 548.0}, {"member": "IrSi(011)", "note": "None up to 923 K in rev-vdW-DF2, r²SCAN+rVV10 and optB88-vdW. At 175 °C in RPBE the deposit's ratio of Si to Ir is over an eighth off 1, so some or all of it is another silicide or the metal, though it counts as IrSi. Any metal from the precursor by itself grows at this compound face's rates, though it would soon cover the face, so such growth may be false. At 250 °C in optB88-vdW the deposit rises in step with the precursor's dose, though the precursor alone deposits almost nothing. That run has only the shared steps, and may crowd the precursor's own O, N or Si differently, so either result may be false. The precursor's carbon has no sink in the model's main runs, so any that stays shuts the face, and limits the growth by assumption. A lack of deposition by the precursor alone, or a window's upper end, is therefore no sign that it's stable. In the other limit, if its carbon can also become graphite with no barrier, which may be too easy, the precursor alone first goes on depositing at 325 °C in rev-vdW-DF2. Only bare C atoms and chains become graphite, so any other fragments can jam the face, and delay that by over 100 K. Growth counts as self-limited at 325 °C in rev-vdW-DF2, but may not be saturated, since at up to 100 K less the deposit rises steeply with a longer dose. In rev-vdW-DF2 at 325 to 400 °C a dose converts or removes nearly all of the main solid in the one layer within reach, so with a deeper reach it might go on.", "RPBE": 423.0}]}, {"quantity": "the lowest temperature at which the precursor by itself goes on depositing its metal, or a carbide, nitride, oxide or phosphide of it, in K", "methods_and_checks": ["Our own mean-field simulations of thermal ALD on one face of the film, every 25 °C from 50 to 650 °C, with rate constants from plane-wave DFT: rev-vdW-DF2's structures and vibrations, and each functional's single points. Doses are 10 Pa of the precursor for 2 s and 100 Pa of each co-reactant for 10 s. optB88-vdW is close kin to rev-vdW-DF2, and RPBE has no dispersion, which can give a molecule a false barrier to landing. The model has only the film's own surface and buries free carbon only where a quantity says so, so it can miss the decomposition that ends a real window. It assumes that by-products never return, so that an uphill cycle can run, that a dose of Si or B limits itself, and that just one layer of a compound film can react in a cycle, and mixes freely. It also assumes that H and a co-reactant's own species don't crowd the precursor's, though in DFT's layers they do. Many windows rest on that, so a note gives rev-vdW-DF2's value with shared crowding where it differs. Each cycle has its own list of steps, whose choice can change a carbon-bearing precursor's growth hundreds of times, and decide whether there is any. A full layer can jam, since a step's products need their whole size in it, which can give a false lack of growth. Growth can be very sensitive to those sizes: making one residue 7% smaller cut one cycle's a hundredfold, and giving fragments that differ only in H their own sizes, in place of one, moved some onsets by over 200 K, in several functionals alike. Growth counts as the film's where it's near its composition, the precursor doesn't go on depositing with its residues, and no one foreign solid stays favoured, with over one atom a nm² of its foreign elements on the face, through all the doses (in unlimited growth, the precursor's) of the last cycle, or of most of the last ones where they swing. One usually is after some dose, so a real film may be impure. Growth doesn't count as self-limited where a longer dose of the precursor, or of a co-reactant with Al or Zn, was found to raise the deposit steeply, to several layers. All four functionals put every checked deposition from a halide, a carbonyl or RuO4 too far uphill, by about half of its enthalpy's mean size, so a lack of growth, or etching, may be false even where they agree. This model missed our pass mark against published processes (70% of each outcome right, and temperatures within 50 K, better than guessing their median and 75% in order). So did an earlier version, whose cases guided its changes. It ran at its own doses, on flat faces, and is fitted to no case, but wasn't built blind to any. Growth counted, self-limited or not, at any temperature that the paper tried, unless one foreign solid stayed favoured. The figures are rev-vdW-DF2's. Its new cases are too few for a pass. Of 6 processes that grew the metal, it grew it in 3, but all of those are just old cases with one more dose. In 6 that grew an oxide or a nitride, it grew no metal, but nothing else either. For 7 precursors, its temperatures of decomposition were a mean 219 K from the published ones (42% of the absolute temperature; +162 K with its sign), or 120 K (23%; +40 K) if their carbon can become graphite, against 85 K for guessing their median. Many of the published ones are only upper bounds, and one is disputed. On the old cases, which are no test of the changes, it grew the metal in 19 of the 24 that did (RPBE in 4, and rev-vdW-DF2 in 2 if every adsorbate crowds every other), and wrongly in 3 of the 11 that didn't. It was off by 78 K (16%; +58 K) in 18 lowest reported temperatures of growth, against 47 K for guessing, and by 267 K (50%; +255 K) in 8 of decomposition, or 126 K (24%; +37 K) with graphite, against 86 K. Temperatures outside 50 to 650 °C count as those ends, and without graphite 9 of the 15 precursors didn't decompose below 650 °C. Most of the processes that grew the metal burn the ligands of Ru, Rh or Ir, and none confirms the model's growth from a chloride, or of a silicide or an aluminide. The model also missed our pass mark on published processes for Co, Cu, Ni, Pt, W and four nitrides, with no silicide or aluminide among them. They were listed beforehand, but the model was then changed after runs on closely related cycles, and a few weren't calculated. In rev-vdW-DF2 it grew the metal in 13 of 15 that did (7 if every adsorbate crowds every other, and 4 in RPBE), though two of those were only a Cu precursor's own decomposition. The count stayed at 13 until more of nitrogen's steps were added, which made it 14, but that came after these results had been seen, so the gain is no test. It grew the metal in just 2 of 12 more that had been set aside as poorer tests. It grew a conducting nitride in 2 of 10 that did, and only from 450 °C. Of 28 that gave an oxide, another nitride or nothing, it wrongly grew the conductor in 11 (4 with that crowding), and nothing in 14. With O₂ or O₃ as the only co-reactant, all 12 processes of Co, Cu, Ni and W really gave oxides, but it gave the metal in 7. It was off by a mean 122 K (23% of the absolute temperature; +89 K with its sign) in 11 lowest reported temperatures of growth, most of all on the nitrides, against 79 K for guessing their median. In 11 temperatures of decomposition, many only bounds and none on Cu or Ni, it was off by 264 K (51%; +264 K), or 135 K (26%; +84 K) with graphite, against 66 K. Those figures count as 650 °C the 2 that didn't grow below that, and the 7 that didn't decompose (1 with graphite)."], "members": [{"member": "Ir(111)", "note": "The precursor's carbon has no sink in the model's main runs, so any that stays shuts the face, and limits the growth by assumption. A lack of deposition by the precursor alone, or a window's upper end, is therefore no sign that it's stable. In the other limit, if its carbon can also become graphite with no barrier, which may be too easy, the precursor alone first goes on depositing at 200 °C in rev-vdW-DF2. Only bare C atoms and chains become graphite, so any other fragments can jam the face, and delay that by over 100 K. IrCl3 (which is assumed to be as volatile as IrI3) leaves as fast as its vapour pressure in the model allows at 525 to 600 °C in rev-vdW-DF2; 575 to 650 °C in r²SCAN+rVV10; 550 to 650 °C in optB88-vdW. That rate is an upper bound, and the pressure can be several powers of ten off, so any etching, onset or end of growth there is unsure.", "rev-vdW-DF2": 473.0, "r²SCAN+rVV10": 523.0, "optB88-vdW": 498.0, "RPBE": 498.0}, {"member": "IrSi(011)", "note": "Any metal from the precursor by itself grows at this compound face's rates, though it would soon cover the face, so such growth may be false. At 250 °C in optB88-vdW the deposit rises in step with the precursor's dose, though the precursor alone deposits almost nothing. That run has only the shared steps, and may crowd the precursor's own O, N or Si differently, so either result may be false. The precursor's carbon has no sink in the model's main runs, so any that stays shuts the face, and limits the growth by assumption. A lack of deposition by the precursor alone, or a window's upper end, is therefore no sign that it's stable. In the other limit, if its carbon can also become graphite with no barrier, which may be too easy, the precursor alone first goes on depositing at 325 °C in rev-vdW-DF2. Only bare C atoms and chains become graphite, so any other fragments can jam the face, and delay that by over 100 K. ", "rev-vdW-DF2": 598.0, "r²SCAN+rVV10": 623.0, "optB88-vdW": 623.0, "RPBE": 673.0}], "agreement": {"margin": 25.0, "all methods but RPBE": {"on_each_member's_sign": {"agree": 2, "disagree": 0}, "on_each_pair's_order": {"agree": 1, "disagree": 0}}, "all methods": {"on_each_member's_sign": {"agree": 2, "disagree": 0}, "on_each_pair's_order": {"agree": 1, "disagree": 0}}, "r²SCAN+rVV10 against rev-vdW-DF2": {"on_each_member's_sign": {"agree": 2, "disagree": 0}, "on_each_pair's_order": {"agree": 1, "disagree": 0}, "mean_difference": 37.5, "mean_absolute_difference_as_percent_of_the_mean_size": 7.0, "mean_absolute_difference_in_changes_between_members_as_percent_of_their_mean_size": 20.0}, "optB88-vdW against rev-vdW-DF2": {"on_each_member's_sign": {"agree": 2, "disagree": 0}, "on_each_pair's_order": {"agree": 1, "disagree": 0}, "mean_difference": 25.0, "mean_absolute_difference_as_percent_of_the_mean_size": 4.7, "mean_absolute_difference_in_changes_between_members_as_percent_of_their_mean_size": 0.0}, "RPBE against rev-vdW-DF2": {"on_each_member's_sign": {"agree": 2, "disagree": 0}, "on_each_pair's_order": {"agree": 1, "disagree": 0}, "mean_difference": 50.0, "mean_absolute_difference_as_percent_of_the_mean_size": 9.3, "mean_absolute_difference_in_changes_between_members_as_percent_of_their_mean_size": 40.0}}}, {"quantity": "the lowest temperature at which the precursor by itself goes on depositing if its carbon can also become graphite with no barrier, in K", "methods_and_checks": ["Our own mean-field simulations of thermal ALD on one face of the film, every 25 °C from 50 to 650 °C, with rate constants from plane-wave DFT: rev-vdW-DF2's structures and vibrations, and each functional's single points. Doses are 10 Pa of the precursor for 2 s and 100 Pa of each co-reactant for 10 s. optB88-vdW is close kin to rev-vdW-DF2, and RPBE has no dispersion, which can give a molecule a false barrier to landing. The model has only the film's own surface and buries free carbon only where a quantity says so, so it can miss the decomposition that ends a real window. It assumes that by-products never return, so that an uphill cycle can run, that a dose of Si or B limits itself, and that just one layer of a compound film can react in a cycle, and mixes freely. It also assumes that H and a co-reactant's own species don't crowd the precursor's, though in DFT's layers they do. Many windows rest on that, so a note gives rev-vdW-DF2's value with shared crowding where it differs. Each cycle has its own list of steps, whose choice can change a carbon-bearing precursor's growth hundreds of times, and decide whether there is any. A full layer can jam, since a step's products need their whole size in it, which can give a false lack of growth. Growth can be very sensitive to those sizes: making one residue 7% smaller cut one cycle's a hundredfold, and giving fragments that differ only in H their own sizes, in place of one, moved some onsets by over 200 K, in several functionals alike. Growth counts as the film's where it's near its composition, the precursor doesn't go on depositing with its residues, and no one foreign solid stays favoured, with over one atom a nm² of its foreign elements on the face, through all the doses (in unlimited growth, the precursor's) of the last cycle, or of most of the last ones where they swing. One usually is after some dose, so a real film may be impure. Growth doesn't count as self-limited where a longer dose of the precursor, or of a co-reactant with Al or Zn, was found to raise the deposit steeply, to several layers. All four functionals put every checked deposition from a halide, a carbonyl or RuO4 too far uphill, by about half of its enthalpy's mean size, so a lack of growth, or etching, may be false even where they agree. This model missed our pass mark against published processes (70% of each outcome right, and temperatures within 50 K, better than guessing their median and 75% in order). So did an earlier version, whose cases guided its changes. It ran at its own doses, on flat faces, and is fitted to no case, but wasn't built blind to any. Growth counted, self-limited or not, at any temperature that the paper tried, unless one foreign solid stayed favoured. The figures are rev-vdW-DF2's. Its new cases are too few for a pass. Of 6 processes that grew the metal, it grew it in 3, but all of those are just old cases with one more dose. In 6 that grew an oxide or a nitride, it grew no metal, but nothing else either. For 7 precursors, its temperatures of decomposition were a mean 219 K from the published ones (42% of the absolute temperature; +162 K with its sign), or 120 K (23%; +40 K) if their carbon can become graphite, against 85 K for guessing their median. Many of the published ones are only upper bounds, and one is disputed. On the old cases, which are no test of the changes, it grew the metal in 19 of the 24 that did (RPBE in 4, and rev-vdW-DF2 in 2 if every adsorbate crowds every other), and wrongly in 3 of the 11 that didn't. It was off by 78 K (16%; +58 K) in 18 lowest reported temperatures of growth, against 47 K for guessing, and by 267 K (50%; +255 K) in 8 of decomposition, or 126 K (24%; +37 K) with graphite, against 86 K. Temperatures outside 50 to 650 °C count as those ends, and without graphite 9 of the 15 precursors didn't decompose below 650 °C. Most of the processes that grew the metal burn the ligands of Ru, Rh or Ir, and none confirms the model's growth from a chloride, or of a silicide or an aluminide. The model also missed our pass mark on published processes for Co, Cu, Ni, Pt, W and four nitrides, with no silicide or aluminide among them. They were listed beforehand, but the model was then changed after runs on closely related cycles, and a few weren't calculated. In rev-vdW-DF2 it grew the metal in 13 of 15 that did (7 if every adsorbate crowds every other, and 4 in RPBE), though two of those were only a Cu precursor's own decomposition. The count stayed at 13 until more of nitrogen's steps were added, which made it 14, but that came after these results had been seen, so the gain is no test. It grew the metal in just 2 of 12 more that had been set aside as poorer tests. It grew a conducting nitride in 2 of 10 that did, and only from 450 °C. Of 28 that gave an oxide, another nitride or nothing, it wrongly grew the conductor in 11 (4 with that crowding), and nothing in 14. With O₂ or O₃ as the only co-reactant, all 12 processes of Co, Cu, Ni and W really gave oxides, but it gave the metal in 7. It was off by a mean 122 K (23% of the absolute temperature; +89 K with its sign) in 11 lowest reported temperatures of growth, most of all on the nitrides, against 79 K for guessing their median. In 11 temperatures of decomposition, many only bounds and none on Cu or Ni, it was off by 264 K (51%; +264 K), or 135 K (26%; +84 K) with graphite, against 66 K. Those figures count as 650 °C the 2 that didn't grow below that, and the 7 that didn't decompose (1 with graphite)."], "members": [{"member": "Ir(111)", "note": "The precursor's carbon has no sink in the model's main runs, so any that stays shuts the face, and limits the growth by assumption. A lack of deposition by the precursor alone, or a window's upper end, is therefore no sign that it's stable. In the other limit, if its carbon can also become graphite with no barrier, which may be too easy, the precursor alone first goes on depositing at 200 °C in rev-vdW-DF2. Only bare C atoms and chains become graphite, so any other fragments can jam the face, and delay that by over 100 K. IrCl3 (which is assumed to be as volatile as IrI3) leaves as fast as its vapour pressure in the model allows at 525 to 600 °C in rev-vdW-DF2; 575 to 650 °C in r²SCAN+rVV10; 550 to 650 °C in optB88-vdW. That rate is an upper bound, and the pressure can be several powers of ten off, so any etching, onset or end of growth there is unsure.", "rev-vdW-DF2": 473.0, "r²SCAN+rVV10": 523.0, "optB88-vdW": 498.0, "RPBE": 498.0}, {"member": "IrSi(011)", "note": "Any metal from the precursor by itself grows at this compound face's rates, though it would soon cover the face, so such growth may be false. At 250 °C in optB88-vdW the deposit rises in step with the precursor's dose, though the precursor alone deposits almost nothing. That run has only the shared steps, and may crowd the precursor's own O, N or Si differently, so either result may be false. The precursor's carbon has no sink in the model's main runs, so any that stays shuts the face, and limits the growth by assumption. A lack of deposition by the precursor alone, or a window's upper end, is therefore no sign that it's stable. In the other limit, if its carbon can also become graphite with no barrier, which may be too easy, the precursor alone first goes on depositing at 325 °C in rev-vdW-DF2. Only bare C atoms and chains become graphite, so any other fragments can jam the face, and delay that by over 100 K. ", "rev-vdW-DF2": 598.0, "r²SCAN+rVV10": 623.0, "optB88-vdW": 623.0, "RPBE": 673.0}], "agreement": {"margin": 25.0, "all methods but RPBE": {"on_each_member's_sign": {"agree": 2, "disagree": 0}, "on_each_pair's_order": {"agree": 1, "disagree": 0}}, "all methods": {"on_each_member's_sign": {"agree": 2, "disagree": 0}, "on_each_pair's_order": {"agree": 1, "disagree": 0}}, "r²SCAN+rVV10 against rev-vdW-DF2": {"on_each_member's_sign": {"agree": 2, "disagree": 0}, "on_each_pair's_order": {"agree": 1, "disagree": 0}, "mean_difference": 37.5, "mean_absolute_difference_as_percent_of_the_mean_size": 7.0, "mean_absolute_difference_in_changes_between_members_as_percent_of_their_mean_size": 20.0}, "optB88-vdW against rev-vdW-DF2": {"on_each_member's_sign": {"agree": 2, "disagree": 0}, "on_each_pair's_order": {"agree": 1, "disagree": 0}, "mean_difference": 25.0, "mean_absolute_difference_as_percent_of_the_mean_size": 4.7, "mean_absolute_difference_in_changes_between_members_as_percent_of_their_mean_size": 0.0}, "RPBE against rev-vdW-DF2": {"on_each_member's_sign": {"agree": 2, "disagree": 0}, "on_each_pair's_order": {"agree": 1, "disagree": 0}, "mean_difference": 50.0, "mean_absolute_difference_as_percent_of_the_mean_size": 9.3, "mean_absolute_difference_in_changes_between_members_as_percent_of_their_mean_size": 40.0}}}, {"quantity": "the width of the film's window of self-limited growth up to 400 °C, in K (25 for each temperature in it)", "methods_and_checks": ["Our own mean-field simulations of thermal ALD on one face of the film, every 25 °C from 50 to 650 °C, with rate constants from plane-wave DFT: rev-vdW-DF2's structures and vibrations, and each functional's single points. Doses are 10 Pa of the precursor for 2 s and 100 Pa of each co-reactant for 10 s. optB88-vdW is close kin to rev-vdW-DF2, and RPBE has no dispersion, which can give a molecule a false barrier to landing. The model has only the film's own surface and buries free carbon only where a quantity says so, so it can miss the decomposition that ends a real window. It assumes that by-products never return, so that an uphill cycle can run, that a dose of Si or B limits itself, and that just one layer of a compound film can react in a cycle, and mixes freely. It also assumes that H and a co-reactant's own species don't crowd the precursor's, though in DFT's layers they do. Many windows rest on that, so a note gives rev-vdW-DF2's value with shared crowding where it differs. Each cycle has its own list of steps, whose choice can change a carbon-bearing precursor's growth hundreds of times, and decide whether there is any. A full layer can jam, since a step's products need their whole size in it, which can give a false lack of growth. Growth can be very sensitive to those sizes: making one residue 7% smaller cut one cycle's a hundredfold, and giving fragments that differ only in H their own sizes, in place of one, moved some onsets by over 200 K, in several functionals alike. Growth counts as the film's where it's near its composition, the precursor doesn't go on depositing with its residues, and no one foreign solid stays favoured, with over one atom a nm² of its foreign elements on the face, through all the doses (in unlimited growth, the precursor's) of the last cycle, or of most of the last ones where they swing. One usually is after some dose, so a real film may be impure. Growth doesn't count as self-limited where a longer dose of the precursor, or of a co-reactant with Al or Zn, was found to raise the deposit steeply, to several layers. All four functionals put every checked deposition from a halide, a carbonyl or RuO4 too far uphill, by about half of its enthalpy's mean size, so a lack of growth, or etching, may be false even where they agree. This model missed our pass mark against published processes (70% of each outcome right, and temperatures within 50 K, better than guessing their median and 75% in order). So did an earlier version, whose cases guided its changes. It ran at its own doses, on flat faces, and is fitted to no case, but wasn't built blind to any. Growth counted, self-limited or not, at any temperature that the paper tried, unless one foreign solid stayed favoured. The figures are rev-vdW-DF2's. Its new cases are too few for a pass. Of 6 processes that grew the metal, it grew it in 3, but all of those are just old cases with one more dose. In 6 that grew an oxide or a nitride, it grew no metal, but nothing else either. For 7 precursors, its temperatures of decomposition were a mean 219 K from the published ones (42% of the absolute temperature; +162 K with its sign), or 120 K (23%; +40 K) if their carbon can become graphite, against 85 K for guessing their median. Many of the published ones are only upper bounds, and one is disputed. On the old cases, which are no test of the changes, it grew the metal in 19 of the 24 that did (RPBE in 4, and rev-vdW-DF2 in 2 if every adsorbate crowds every other), and wrongly in 3 of the 11 that didn't. It was off by 78 K (16%; +58 K) in 18 lowest reported temperatures of growth, against 47 K for guessing, and by 267 K (50%; +255 K) in 8 of decomposition, or 126 K (24%; +37 K) with graphite, against 86 K. Temperatures outside 50 to 650 °C count as those ends, and without graphite 9 of the 15 precursors didn't decompose below 650 °C. Most of the processes that grew the metal burn the ligands of Ru, Rh or Ir, and none confirms the model's growth from a chloride, or of a silicide or an aluminide. The model also missed our pass mark on published processes for Co, Cu, Ni, Pt, W and four nitrides, with no silicide or aluminide among them. They were listed beforehand, but the model was then changed after runs on closely related cycles, and a few weren't calculated. In rev-vdW-DF2 it grew the metal in 13 of 15 that did (7 if every adsorbate crowds every other, and 4 in RPBE), though two of those were only a Cu precursor's own decomposition. The count stayed at 13 until more of nitrogen's steps were added, which made it 14, but that came after these results had been seen, so the gain is no test. It grew the metal in just 2 of 12 more that had been set aside as poorer tests. It grew a conducting nitride in 2 of 10 that did, and only from 450 °C. Of 28 that gave an oxide, another nitride or nothing, it wrongly grew the conductor in 11 (4 with that crowding), and nothing in 14. With O₂ or O₃ as the only co-reactant, all 12 processes of Co, Cu, Ni and W really gave oxides, but it gave the metal in 7. It was off by a mean 122 K (23% of the absolute temperature; +89 K with its sign) in 11 lowest reported temperatures of growth, most of all on the nitrides, against 79 K for guessing their median. In 11 temperatures of decomposition, many only bounds and none on Cu or Ni, it was off by 264 K (51%; +264 K), or 135 K (26%; +84 K) with graphite, against 66 K. Those figures count as 650 °C the 2 that didn't grow below that, and the 7 that didn't decompose (1 with graphite)."], "members": [{"member": "Ir(111)", "note": "The precursor's carbon has no sink in the model's main runs, so any that stays shuts the face, and limits the growth by assumption. A lack of deposition by the precursor alone, or a window's upper end, is therefore no sign that it's stable. In the other limit, if its carbon can also become graphite with no barrier, which may be too easy, the precursor alone first goes on depositing at 200 °C in rev-vdW-DF2. Only bare C atoms and chains become graphite, so any other fragments can jam the face, and delay that by over 100 K. IrCl3 (which is assumed to be as volatile as IrI3) leaves as fast as its vapour pressure in the model allows at 525 to 600 °C in rev-vdW-DF2; 575 to 650 °C in r²SCAN+rVV10; 550 to 650 °C in optB88-vdW. That rate is an upper bound, and the pressure can be several powers of ten off, so any etching, onset or end of growth there is unsure. At 175 to 225 °C in rev-vdW-DF2; 200 to 275 °C in r²SCAN+rVV10; 150 to 225 °C in optB88-vdW growth counts as unlimited only because it's over 30 atoms a nm². It may be saturated, since one layer of Si or B can reduce about 70. Growth counts as self-limited at 225 to 250 °C in RPBE, though it's unlimited at a lower temperature. Only thresholds tell the two apart, so it may still rise in step with the dose.", "rev-vdW-DF2": 0.0, "r²SCAN+rVV10": 0.0, "optB88-vdW": 0.0, "RPBE": 0.0}, {"member": "IrSi(011)", "note": "At 175 °C in RPBE the deposit's ratio of Si to Ir is over an eighth off 1, so some or all of it is another silicide or the metal, though it counts as IrSi. Any metal from the precursor by itself grows at this compound face's rates, though it would soon cover the face, so such growth may be false. At 250 °C in optB88-vdW the deposit rises in step with the precursor's dose, though the precursor alone deposits almost nothing. That run has only the shared steps, and may crowd the precursor's own O, N or Si differently, so either result may be false. The precursor's carbon has no sink in the model's main runs, so any that stays shuts the face, and limits the growth by assumption. A lack of deposition by the precursor alone, or a window's upper end, is therefore no sign that it's stable. In the other limit, if its carbon can also become graphite with no barrier, which may be too easy, the precursor alone first goes on depositing at 325 °C in rev-vdW-DF2. Only bare C atoms and chains become graphite, so any other fragments can jam the face, and delay that by over 100 K. Growth counts as self-limited at 325 °C in rev-vdW-DF2, but may not be saturated, since at up to 100 K less the deposit rises steeply with a longer dose. In rev-vdW-DF2 at 325 to 400 °C a dose converts or removes nearly all of the main solid in the one layer within reach, so with a deeper reach it might go on.", "rev-vdW-DF2": 0.0, "r²SCAN+rVV10": 0.0, "optB88-vdW": 0.0}]}]}